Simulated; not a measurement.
{"material": "P6₃mc CdS(10-10) on R-3 CrI₃(0001)", "family": "junctions of semiconductors and insulators", "design": {"substrate": "CrI3", "film": "CdS", "fit": 1}, "method": "One abrupt interface between two stoichiometric slabs in vacuum, at 0 K, with the film strained to the substrate. Indices are on the axes of each space group's standard setting. Each crystal was relaxed beforehand in r²SCAN+rVV10 in VASP. The learned potential PET-MAD ranked its faces and endings, and with D3 chose the arrangement, and but for magnetic metals and some other magnets set the film's thinning and inner displacements and each slab's far face, which DFT holds as they are. r²SCAN+rVV10 in our DFT code (PAW, 480 eV, dipole correction) relaxed up to 6 Å on each side of the interface, and the same atoms of each slab alone, for up to three pairs of endings. The values are those of the pair with the highest work of separation less the cost of its two cuts, which is the potential's less what the bare slabs gain in DFT. Band edges are those of the unstrained bulk crystals in HSE06, plus any spin–orbit shift from r²SCAN in VASP, lined up by the atoms' potentials in each slab's middle, and followed to the interface along any field there.", "check_against_measurements": {"summary": "The valence offsets were compared with published measurements on 103 pairs, whatever face was measured, and the conduction offsets on 40, many of them derived from measured gaps. They were 0.91 and 0.93 eV off (root mean square). Half of the valence offsets were within 0.38 eV, but 19 missed by over 1 eV, and the worst by 3.9 eV. Sorted afterwards, those with a face that is said to be made neutral by a partly filled plane, or with a warning of a field, did no better than predicting no change, and those with a gap of over 6 eV were about 1.2 eV off. The work and the dipole are unchecked. About a fifth of the library was added after this comparison: most of its magnets, ordered alloys and semimetals, every crystal of over 24 atoms, and those with Pr, Nd or a noble gas.", "properties": {"valence offset": {"bar": "missed, with a mean error in a change of 0.92 eV, against a bar of 0.35 and 1.76 for predicting no change", "least_change_taken_as_resolved": "0.95 eV"}, "conduction offset": {"bar": "missed, with a mean error in a change of 0.70 eV, against a bar of 0.35 and 1.42 for predicting no change", "least_change_taken_as_resolved": "0.95 eV"}}}, "known_limit": "Our DFT code often warns that a k-mesh, which is shifted off Γ, lacks the crystal's symmetry. For 107 bulk crystals with that warning, the HSE06 gaps were within 0.1 eV of VASP's. Its effect on the slabs is untested.", "warnings": ["HSE06 can miss a magnet's gap by over 1 eV. It makes those of iron(III)'s and chromium(III)'s oxides too wide, and those of manganese(II)'s compounds too narrow.", "Nothing tests how far the two crystals would react in time, or whether this interface could be grown. Other faces, endings or oxygen contents can give very different values."], "substrate": {"formula": "CrI3", "space_group": "R-3", "lattice_lengths_A": [6.891, 6.891, 19.985], "face": "(0001)", "cells_in_the_ending": 1, "outer_planes_before_relaxing": "I₃, Cr₂ at 1.6 Å", "on_the_relaxed_bare_face": "each element's outermost atom lies at a depth of 0.0 Å for I and 1.6 Å for Cr", "hse06_gap_eV": 1.48, "r2scan_rvv10_gap_without_spin_orbit_coupling_eV": 1.33, "spin_orbit_coupling_included": true, "bare_ionisation_energy_eV": 5.97, "bare_electron_affinity_eV": 4.49}, "film": {"formula": "CdS", "space_group": "P6_3mc", "lattice_lengths_A": [4.149, 4.149, 6.761], "face": "(10-10)", "cells_in_the_ending": 1, "outer_planes_before_relaxing": "CdS, CdS at 1.2 Å", "on_the_relaxed_bare_face": "each element's outermost atom lies at a depth of 0.0 Å for S and 0.8 Å for Cd", "note": "The lattice lengths are the unstrained crystal's, and the bare levels the strained film's.", "hse06_gap_eV": 2.19, "r2scan_rvv10_gap_without_spin_orbit_coupling_eV": 1.59, "spin_orbit_coupling_included": true, "bare_ionisation_energy_eV": 6.76, "bare_electron_affinity_eV": 4.57}, "fit": "3 cells of CdS(10-10) on 2 of CrI₃(0001), with [0001] along [11-20], in 82.3 Å² and 136 atoms; the film is strained by +1.9% and −4.1% in the plane and +1.5% along its normal", "values": {"valence_offset_eV": -0.39, "conduction_offset_eV": 0.32, "work_of_separation_J_per_m2": 0.26, "shortest_distance_across_A": 3.61, "interface_dipole_eV": 0.4, "alignment": "straddling (type I), with the lower conduction edge in CrI₃ and the higher valence edge in CrI₃"}, "standard_errors": {}, "definitions": {"valence_offset_eV": "The film's valence edge less the substrate's.", "conduction_offset_eV": "The film's conduction edge less the substrate's.", "work_of_separation_J_per_m2": "The energy to part the interface into two relaxed slabs, with the film still strained.", "shortest_distance_across_A": "The shortest distance between an atom of the substrate and one of the film.", "interface_dipole_eV": "How far joining raises the film's levels against the substrate's, from where a common vacuum level puts them."}, "search": ["the learned potential PET-MAD, with D3's dispersion, relaxed 32 placings, and has a work of separation of 0.23 J/m² for this one", "CrI₃ ends, before relaxing and in one cell of its face, in I₃, Cr₂ at 1.6 Å", "CdS ends, before relaxing and in one cell of its face, in CdS, CdS at 1.2 Å", "the potential has no spin, and was given Al in place of Cr", "in the search, magnetic CrI₃ kept its bulk's structure throughout"], "other_endings": [], "bonding": "shortest distance across 3.61 Å (Cd–I, the film's atom first); contacts within 1.17 times their covalent radii and 0.7 Å of both atoms' shortest: none", "magnetism": ["bulk CrI₃ is ferromagnetic, with 3.2 µB on Cr and 3.0 µB for each formula unit, which came lowest from 8 collinear starts in VASP's r²SCAN before it was relaxed, by 2 meV for each magnetic atom; longer and non-collinear orders weren't tried, and the real crystal's may differ", "in our DFT code's spheres, which differ from VASP's, its magnetic atoms nearest the interface have 3.1 µB on Cr, against 3.1 µB on Cr at the bare face; inside the slab they have 3.1 µB on Cr", "CrI₃'s spin–orbit shifts are for one arbitrary direction of its spins", "with spins started as in the bulk, the joined cell has 48.0 µB, and its parts 48.0"], "moments_of_the_structures_atoms_bohr_magnetons": [-0.07, -0.07, -0.07, 3.07, 3.06, -0.07, -0.07, -0.07, -0.07, -0.07, -0.07, 3.07, 3.07, -0.07, -0.07, -0.07, -0.07, -0.07, -0.07, 3.07, 3.07, -0.07, -0.07, -0.07, -0.06, -0.07, -0.08, 3.06, 3.06, -0.07, -0.07, -0.07, -0.07, -0.07, -0.07, 3.07, 3.06, -0.07, -0.07, -0.07, -0.07, -0.07, -0.07, 3.07, 3.07, -0.07, -0.07, -0.07, -0.07, -0.07, -0.07, 3.07, 3.07, -0.07, -0.07, -0.07, -0.08, -0.07, -0.07, 3.06, 3.06, -0.07, -0.07, -0.07, -0.0, 0.0, 0.0, -0.0, 0.0, -0.0, 0.0, 0.0, -0.0, 0.0, 0.0, -0.0, -0.0, 0.0, 0.0, -0.0, -0.0, 0.0, 0.0, -0.0, -0.0, 0.0, -0.0, -0.01, -0.0, 0.0, -0.0, -0.0, -0.0, -0.0, 0.0, 0.0, 0.0, 0.0, 0.0, -0.0, -0.0, 0.0, -0.0, -0.0, -0.0, -0.0, 0.0, -0.0, -0.0, -0.0, -0.0, -0.01, -0.0, 0.0, -0.0, -0.0, 0.0, -0.0, 0.0, 0.0, -0.0, 0.0, 0.0, -0.0, -0.0, 0.0, -0.0, -0.0, -0.0, -0.0, -0.0, -0.0, -0.0, 0.0, -0.0, -0.01], "structure": {"cell_A": [[6.891, 0.0, 0.0], [0.0, 11.936, 0.0], [0.0, 0.0, 60.48]], "symbols": "I I I Cr Cr I I I I I I Cr Cr I I I I I I Cr Cr I I I I I I Cr Cr I I I I I I Cr Cr I I I I I I Cr Cr I I I I I I Cr Cr I I I I I I Cr Cr I I I Cd S Cd S Cd S Cd S Cd S Cd S Cd S Cd S Cd S Cd S Cd S Cd S Cd S Cd S Cd S Cd S Cd S Cd S Cd S Cd S Cd S Cd S Cd S Cd S Cd S Cd S Cd S Cd S Cd S Cd S Cd S Cd S Cd S Cd S Cd S Cd S", "substrate_atoms": 64, "positions_from_the_learned_potential_A": [[2.23, 0.1, 7.28], [2.42, 3.98, 7.28], [5.69, 1.88, 7.28], [3.45, 1.99, 8.84], [6.89, 0.0, 8.85], [1.22, 1.89, 10.41], [4.47, 3.97, 10.41], [4.65, 0.11, 10.41], [2.23, 4.08, 13.94], [5.87, 2.0, 13.94], [5.69, 5.86, 13.94], [3.45, 5.97, 15.5], [6.89, 3.98, 15.51], [1.22, 5.86, 17.07], [1.03, 1.98, 17.07], [4.65, 4.09, 17.07], [5.68, 2.09, 20.61], [2.42, 0.01, 20.61], [2.24, 3.87, 20.61], [0.0, 3.98, 22.16], [3.45, 1.99, 22.17], [4.66, 3.88, 23.73], [1.03, 5.96, 23.73], [1.2, 2.1, 23.73], [2.23, 0.1, 27.27], [2.42, 3.98, 27.27], [5.69, 1.88, 27.27], [3.45, 1.99, 28.82], [6.89, 0.0, 28.84], [1.22, 1.89, 30.39], [4.47, 3.97, 30.39], [4.65, 0.11, 30.39], [5.68, 6.07, 7.28], [5.87, 9.95, 7.28], [2.24, 7.85, 7.28], [0.0, 7.96, 8.84], [3.45, 5.97, 8.85], [4.66, 7.85, 10.41], [1.03, 9.94, 10.41], [1.2, 6.08, 10.41], [5.68, 10.05, 13.94], [2.42, 7.96, 13.94], [2.24, 11.83, 13.94], [0.0, 11.94, 15.5], [3.45, 9.95, 15.51], [4.66, 11.83, 17.07], [4.47, 7.95, 17.07], [1.2, 10.06, 17.07], [2.23, 8.06, 20.61], [5.87, 5.97, 20.61], [5.69, 9.84, 20.61], [3.45, 9.95, 22.16], [6.89, 7.96, 22.17], [1.22, 9.84, 23.73], [4.47, 11.93, 23.73], [4.65, 8.07, 23.73], [5.68, 6.07, 27.27], [5.87, 9.95, 27.27], [2.24, 7.85, 27.27], [0.0, 7.96, 28.82], [3.45, 5.97, 28.84], [4.66, 7.85, 30.39], [1.03, 9.94, 30.39], [1.2, 6.08, 30.39], [5.0, 9.91, 52.4], [0.36, 9.91, 53.2], [1.08, 7.92, 51.87], [3.67, 7.92, 51.7], [4.54, 11.9, 49.3], [0.18, 11.9, 49.44], [1.03, 9.91, 48.12], [3.58, 9.91, 48.1], [4.47, 9.9, 45.73], [0.13, 9.92, 45.75], [1.03, 7.92, 44.48], [3.58, 7.92, 44.45], [4.47, 11.89, 42.08], [0.13, 11.91, 42.11], [1.03, 9.91, 40.83], [3.58, 9.91, 40.8], [4.47, 9.9, 38.44], [0.13, 9.92, 38.46], [1.07, 7.93, 37.23], [3.61, 7.92, 37.15], [4.5, 11.91, 34.74], [0.2, 11.9, 34.83], [1.48, 9.92, 34.04], [3.8, 9.93, 33.4], [5.0, 1.95, 52.4], [0.36, 1.95, 53.2], [1.08, 11.9, 51.87], [3.67, 11.9, 51.7], [4.54, 3.94, 49.3], [0.18, 3.94, 49.44], [1.03, 1.95, 48.12], [3.58, 1.96, 48.1], [4.47, 1.95, 45.73], [0.13, 1.96, 45.75], [1.03, 11.9, 44.48], [3.58, 11.9, 44.45], [4.47, 3.94, 42.08], [0.13, 3.95, 42.11], [1.03, 1.95, 40.83], [3.58, 1.96, 40.8], [4.47, 1.95, 38.44], [0.13, 1.96, 38.46], [1.07, 11.9, 37.23], [3.61, 11.9, 37.15], [4.51, 3.96, 34.77], [0.2, 3.95, 34.82], [1.49, 1.95, 34.07], [3.8, 1.98, 33.45], [5.0, 5.93, 52.4], [0.36, 5.93, 53.2], [1.08, 3.94, 51.87], [3.67, 3.95, 51.7], [4.54, 7.92, 49.3], [0.18, 7.92, 49.44], [1.03, 5.93, 48.12], [3.58, 5.93, 48.1], [4.47, 5.93, 45.73], [0.13, 5.94, 45.75], [1.03, 3.94, 44.48], [3.58, 3.94, 44.45], [4.47, 7.91, 42.08], [0.13, 7.93, 42.11], [1.03, 5.93, 40.83], [3.58, 5.93, 40.8], [4.47, 5.93, 38.44], [0.13, 5.94, 38.46], [1.06, 3.95, 37.23], [3.6, 3.94, 37.16], [4.5, 7.95, 34.74], [0.2, 7.94, 34.83], [1.49, 5.95, 34.07], [3.81, 5.94, 33.45]], "relaxed_positions_A": [[2.23, 0.1, 7.28], [2.42, 3.98, 7.28], [5.69, 1.88, 7.28], [3.45, 1.99, 8.84], [6.89, 0.0, 8.85], [1.22, 1.89, 10.41], [4.47, 3.97, 10.41], [4.65, 0.11, 10.41], [2.23, 4.08, 13.94], [5.87, 2.0, 13.94], [5.69, 5.86, 13.94], [3.45, 5.97, 15.5], [6.89, 3.98, 15.51], [1.22, 5.86, 17.07], [1.03, 1.98, 17.07], [4.65, 4.09, 17.07], [5.68, 2.09, 20.61], [2.42, 0.01, 20.61], [2.24, 3.87, 20.61], [0.0, 3.98, 22.16], [3.45, 1.99, 22.17], [4.66, 3.88, 23.73], [1.03, 5.96, 23.73], [1.2, 2.1, 23.73], [2.23, 0.11, 27.28], [2.42, 3.98, 27.27], [5.69, 1.88, 27.26], [3.46, 2.0, 28.83], [6.87, -0.0, 28.84], [1.2, 1.88, 30.41], [4.46, 3.97, 30.39], [4.66, 0.11, 30.38], [5.68, 6.07, 7.28], [5.87, 9.95, 7.28], [2.24, 7.85, 7.28], [0.0, 7.96, 8.84], [3.45, 5.97, 8.85], [4.66, 7.85, 10.41], [1.03, 9.94, 10.41], [1.2, 6.08, 10.41], [5.68, 10.05, 13.94], [2.42, 7.96, 13.94], [2.24, 11.83, 13.94], [0.0, 11.94, 15.5], [3.45, 9.95, 15.51], [4.66, 11.83, 17.07], [4.47, 7.95, 17.07], [1.2, 10.06, 17.07], [2.23, 8.06, 20.61], [5.87, 5.97, 20.61], [5.69, 9.84, 20.61], [3.45, 9.95, 22.16], [6.89, 7.96, 22.17], [1.22, 9.84, 23.73], [4.47, 11.93, 23.73], [4.65, 8.07, 23.73], [5.68, 6.07, 27.26], [5.87, 9.95, 27.26], [2.24, 7.85, 27.28], [-0.02, 7.95, 28.83], [3.46, 5.96, 28.84], [4.67, 7.85, 30.38], [1.03, 9.94, 30.42], [1.2, 6.08, 30.42], [5.0, 9.91, 52.4], [0.37, 9.91, 53.2], [1.09, 7.92, 51.88], [3.67, 7.93, 51.7], [4.54, 11.9, 49.3], [0.19, 11.9, 49.44], [1.03, 9.91, 48.13], [3.58, 9.91, 48.1], [4.48, 9.91, 45.73], [0.14, 9.92, 45.76], [1.03, 7.92, 44.48], [3.58, 7.92, 44.45], [4.48, 11.9, 42.08], [0.14, 11.91, 42.11], [1.03, 9.91, 40.83], [3.58, 9.91, 40.81], [4.48, 9.91, 38.44], [0.14, 9.92, 38.46], [1.07, 7.93, 37.23], [3.61, 7.92, 37.15], [4.51, 11.9, 34.74], [0.2, 11.9, 34.82], [1.47, 9.92, 34.0], [3.8, 9.93, 33.39], [5.0, 1.96, 52.4], [0.37, 1.96, 53.2], [1.09, 11.9, 51.88], [3.67, 11.9, 51.7], [4.54, 3.94, 49.3], [0.19, 3.94, 49.44], [1.03, 1.95, 48.13], [3.58, 1.96, 48.1], [4.48, 1.95, 45.73], [0.14, 1.96, 45.76], [1.03, 11.9, 44.48], [3.58, 11.9, 44.45], [4.48, 3.94, 42.08], [0.14, 3.95, 42.11], [1.03, 1.95, 40.83], [3.58, 1.96, 40.81], [4.48, 1.95, 38.44], [0.14, 1.96, 38.46], [1.07, 11.91, 37.23], [3.61, 11.9, 37.15], [4.51, 3.96, 34.77], [0.2, 3.95, 34.82], [1.47, 1.96, 34.04], [3.81, 1.97, 33.45], [5.0, 5.94, 52.4], [0.37, 5.93, 53.2], [1.09, 3.95, 51.88], [3.67, 3.95, 51.7], [4.54, 7.92, 49.3], [0.19, 7.92, 49.44], [1.03, 5.93, 48.13], [3.58, 5.94, 48.1], [4.48, 5.93, 45.73], [0.14, 5.94, 45.76], [1.03, 3.94, 44.48], [3.58, 3.95, 44.45], [4.48, 7.92, 42.08], [0.14, 7.93, 42.11], [1.03, 5.93, 40.83], [3.58, 5.94, 40.81], [4.48, 5.93, 38.44], [0.14, 5.94, 38.46], [1.06, 3.95, 37.23], [3.6, 3.94, 37.16], [4.51, 7.95, 34.74], [0.2, 7.94, 34.82], [1.48, 5.95, 34.04], [3.81, 5.94, 33.45]], "largest_force_eV_per_A": 0.061}, "run_times": ["structure search with the learned potential PET-MAD and D3 (136 atoms): 222 s on 16 vCPUs (AMD EPYC).", "r²SCAN+rVV10 potentials and edges of a bulk crystal in our DFT code, 2 runs (4 to 8 atoms): 5 to 17 s each on 16 vCPUs (AMD EPYC, Intel Xeon).", "HSE06 band edges of a bulk crystal in our DFT code, 2 runs (4 to 8 atoms): 21 to 23 s each on 16 vCPUs (AMD EPYC, Intel Xeon).", "r²SCAN+rVV10 relaxation of a slab in our DFT code, 3 runs (64 to 136 atoms): 37 to 578 s each on 16 vCPUs (AMD EPYC, Intel Xeon).", "r²SCAN+rVV10 single point of a slab in our DFT code (136 atoms): 354 s on 60 vCPUs (Intel Xeon).", "r²SCAN+rVV10 single point of a slab in our DFT code, 2 runs (64 to 72 atoms): 55 to 78 s each on 16 vCPUs (Intel Xeon)."]}